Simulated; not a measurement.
{"material": "I-42d ZnSnP₂(110) on Cmc2₁ Sr₂Nb₂O₇(010)", "family": "junctions of semiconductors and insulators", "design": {"substrate": "Sr2Nb2O7", "film": "ZnSnP2", "fit": 1}, "method": "One abrupt interface between two stoichiometric slabs in vacuum, at 0 K, with the film strained to the substrate. Indices are on the axes of each space group's standard setting. Each crystal was relaxed beforehand in r²SCAN+rVV10 in VASP. The learned potential PET-MAD ranked its faces and endings, and with D3 chose the arrangement, and but for magnetic metals and some other magnets set the film's thinning and inner displacements and each slab's far face, which DFT holds as they are. r²SCAN+rVV10 in our DFT code (PAW, 480 eV, dipole correction) relaxed up to 6 Å on each side of the interface, and the same atoms of each slab alone, for up to three pairs of endings. The values are those of the pair with the highest work of separation less the cost of its two cuts, which is the potential's less what the bare slabs gain in DFT. Band edges are those of the unstrained bulk crystals in HSE06, plus any spin–orbit shift from r²SCAN in VASP, lined up by the atoms' potentials in each slab's middle, and followed to the interface along any field there.", "check_against_measurements": {"summary": "The valence offsets were compared with published measurements on 103 pairs, whatever face was measured, and the conduction offsets on 40, many of them derived from measured gaps. They were 0.91 and 0.93 eV off (root mean square). Half of the valence offsets were within 0.38 eV, but 19 missed by over 1 eV, and the worst by 3.9 eV. Sorted afterwards, those with a face that is said to be made neutral by a partly filled plane, or with a warning of a field, did no better than predicting no change, and those with a gap of over 6 eV were about 1.2 eV off. The work and the dipole are unchecked. About a fifth of the library was added after this comparison: most of its magnets, ordered alloys and semimetals, every crystal of over 24 atoms, and those with Pr, Nd or a noble gas.", "properties": {"valence offset": {"bar": "missed, with a mean error in a change of 0.92 eV, against a bar of 0.35 and 1.76 for predicting no change", "least_change_taken_as_resolved": "0.95 eV"}, "conduction offset": {"bar": "missed, with a mean error in a change of 0.70 eV, against a bar of 0.35 and 1.42 for predicting no change", "least_change_taken_as_resolved": "0.95 eV"}}}, "known_limit": "Our DFT code often warns that a k-mesh, which is shifted off Γ, lacks the crystal's symmetry. For 107 bulk crystals with that warning, the HSE06 gaps were within 0.1 eV of VASP's. Its effect on the slabs is untested.", "warnings": ["Nothing tests how far the two crystals would react in time, or whether this interface could be grown. Other faces, endings or oxygen contents can give very different values."], "substrate": {"formula": "Sr2Nb2O7", "space_group": "Cmc2_1", "lattice_lengths_A": [3.961, 26.652, 5.713], "face": "(010)", "cells_in_the_ending": 1, "outer_planes_before_relaxing": "SrO, O at 0.4 Å, Nb at 1.4 Å, O at 1.7 Å", "on_the_relaxed_bare_face": "each element's outermost atom lies at a depth of 0.0 Å for O, 0.7 Å for Sr and 1.3 Å for Nb", "hse06_gap_eV": 4.05, "r2scan_rvv10_gap_without_spin_orbit_coupling_eV": 3.18, "spin_orbit_coupling_included": true, "bare_ionisation_energy_eV": 7.69, "bare_electron_affinity_eV": 3.64}, "film": {"formula": "ZnSnP2", "space_group": "I-42d", "lattice_lengths_A": [5.631, 5.631, 11.285], "face": "(110)", "cells_in_the_ending": 1, "outer_planes_before_relaxing": "ZnSnP₂, ZnSnP₂ at 2.1 Å", "on_the_relaxed_bare_face": "each element's outermost atom lies at a depth of 0.0 Å for P, 0.7 Å for Sn and 0.7 Å for Zn", "note": "The lattice lengths are the unstrained crystal's, and the bare levels the strained film's.", "hse06_gap_eV": 1.72, "r2scan_rvv10_gap_without_spin_orbit_coupling_eV": 1.29, "spin_orbit_coupling_included": true, "bare_ionisation_energy_eV": 5.63, "bare_electron_affinity_eV": 3.91}, "fit": "1 cell of ZnSnP₂(110) on 2 of Sr₂Nb₂O₇(010), with [1-1-1] along [10-1], in 45.3 Å² and 136 atoms; the film is strained by +1.2% and −0.5% in the plane and −0.3% along its normal", "values": {"valence_offset_eV": 3.52, "conduction_offset_eV": 1.19, "work_of_separation_J_per_m2": 0.85, "shortest_distance_across_A": 2.2, "interface_dipole_eV": 1.46, "alignment": "staggered (type II), with the lower conduction edge in Sr₂Nb₂O₇ and the higher valence edge in ZnSnP₂"}, "standard_errors": {}, "definitions": {"valence_offset_eV": "The film's valence edge less the substrate's.", "conduction_offset_eV": "The film's conduction edge less the substrate's.", "work_of_separation_J_per_m2": "The energy to part the interface into two relaxed slabs, with the film still strained.", "shortest_distance_across_A": "The shortest distance between an atom of the substrate and one of the film.", "interface_dipole_eV": "How far joining raises the film's levels against the substrate's, from where a common vacuum level puts them."}, "search": ["the learned potential PET-MAD, with D3's dispersion, relaxed 32 placings, and has a work of separation of 0.85 J/m² for this one", "Sr₂Nb₂O₇ ends, before relaxing and in one cell of its face, in SrO, O at 0.4 Å, Nb at 1.4 Å, O at 1.7 Å", "ZnSnP₂ ends, before relaxing and in one cell of its face, in ZnSnP₂, ZnSnP₂ at 2.1 Å"], "other_endings": [], "bonding": "shortest distance across 2.20 Å (Sn–O, the film's atom first); contacts within 1.17 times their covalent radii and 0.7 Å of both atoms' shortest: Sn–O 2.2 per nm² at 2.20 Å, P–Sr 4.4 per nm² at 3.03–3.10 Å", "structure": {"cell_A": [[3.961, 5.713, 0.0], [-3.961, 5.713, 0.0], [0.0, 0.0, 64.0]], "symbols": "O Sr O Nb O O O Nb Sr O O O O Sr Nb O O O Nb O Sr O O Sr O Nb O O O Nb Sr O O O O Sr Nb O O O Nb O Sr O O Sr O Nb O O O Nb Sr O O O O Sr Nb O O O Nb O Sr O O Sr O Nb O O O Nb Sr O O O O Sr Nb O O O Nb O Sr O P Zn Sn P P Zn Sn P P Zn Sn P P Zn Sn P P Zn Sn P P Zn Sn P P Zn Sn P P Zn Sn P P Zn Sn P P Zn Sn P P Zn Sn P P Zn Sn P", "substrate_atoms": 88, "positions_from_the_learned_potential_A": [[0.0, 1.04, 7.64], [-1.98, 8.12, 8.33], [0.0, 3.89, 8.02], [0.0, 5.46, 8.91], [-1.98, 5.67, 9.3], [0.0, 1.75, 10.32], [0.0, 4.61, 10.87], [0.01, 2.88, 11.78], [-1.98, 5.73, 11.93], [1.98, 2.99, 12.01], [0.0, 1.42, 13.12], [-0.0, 4.28, 13.53], [-1.98, 5.86, 14.63], [1.98, 2.87, 14.7], [0.0, 0.01, 14.88], [0.0, 1.74, 15.8], [0.0, 4.56, 16.3], [1.98, 2.88, 17.35], [0.0, 2.69, 17.66], [0.0, 1.18, 18.67], [1.98, 5.35, 18.82], [-0.0, 9.61, 19.07], [-1.98, 6.76, 20.91], [-0.0, 2.5, 21.16], [1.98, 4.04, 21.31], [1.98, 5.55, 22.32], [0.0, 0.03, 22.63], [-1.98, 7.41, 23.68], [1.98, 4.6, 24.18], [1.98, 2.86, 25.1], [-0.0, 5.73, 25.28], [0.0, 3.0, 25.35], [-1.98, 7.14, 26.44], [1.98, 4.28, 26.86], [0.0, 5.83, 28.0], [0.01, 2.86, 27.98], [-1.98, 5.71, 28.21], [-1.99, 7.49, 29.06], [2.02, 4.59, 29.66], [0.01, 8.57, 30.69], [-1.96, 8.32, 30.97], [-1.99, 6.69, 31.7], [0.01, 5.26, 31.95], [1.98, 3.77, 32.46], [0.0, 6.76, 7.64], [1.98, 8.12, 8.33], [0.0, 9.6, 8.02], [0.0, 11.17, 8.91], [1.98, 5.67, 9.3], [0.0, 7.46, 10.32], [0.0, 10.32, 10.87], [0.01, 8.59, 11.78], [1.99, 5.73, 11.93], [-1.98, 2.99, 12.01], [-0.0, 7.14, 13.12], [-0.0, 9.99, 13.53], [1.98, 5.86, 14.63], [-1.98, 2.87, 14.7], [-0.0, 5.72, 14.88], [0.0, 7.45, 15.8], [-0.0, 10.27, 16.3], [-1.98, 2.88, 17.35], [-0.0, 8.4, 17.66], [-0.0, 6.89, 18.67], [-1.98, 5.35, 18.82], [-0.0, 3.9, 19.07], [1.98, 6.76, 20.91], [-0.0, 8.21, 21.16], [-1.98, 4.04, 21.31], [-1.98, 5.55, 22.32], [-0.0, 5.74, 22.63], [1.98, 7.41, 23.68], [-1.98, 4.6, 24.18], [-1.98, 2.86, 25.1], [-0.0, 0.02, 25.28], [0.0, 8.71, 25.35], [1.98, 7.14, 26.44], [-1.98, 4.28, 26.86], [-0.0, 0.14, 27.97], [-0.0, 8.58, 27.99], [1.99, 5.7, 28.2], [1.98, 7.5, 29.07], [-2.01, 4.59, 29.67], [-0.0, 2.91, 30.67], [2.01, 8.31, 30.92], [2.01, 6.72, 31.71], [0.0, 10.93, 31.87], [-1.97, 3.75, 32.52], [2.03, 4.37, 56.3], [0.05, 11.26, 55.71], [-0.09, 5.53, 55.72], [-2.07, 4.31, 56.36], [-0.11, 1.63, 54.22], [-1.98, 3.12, 54.28], [1.98, 3.02, 54.16], [0.12, 7.36, 54.05], [-1.9, 4.46, 52.27], [-0.0, 5.9, 52.15], [-0.01, 0.19, 52.15], [1.89, 4.46, 52.07], [-0.09, 7.33, 50.27], [1.98, 3.05, 50.18], [-1.99, 3.05, 50.18], [0.08, 1.62, 50.09], [2.06, 4.48, 48.28], [-0.01, 0.2, 48.2], [-0.0, 5.91, 48.2], [-2.07, 4.48, 48.11], [-0.09, 1.62, 46.3], [-1.98, 3.05, 46.21], [1.98, 3.05, 46.21], [0.08, 7.34, 46.13], [-1.9, 4.48, 44.32], [-0.01, 5.91, 44.23], [-0.0, 0.19, 44.23], [1.89, 4.48, 44.14], [-0.09, 7.33, 42.33], [1.98, 3.05, 42.25], [-1.99, 3.05, 42.24], [0.08, 1.62, 42.16], [2.06, 4.48, 40.35], [-0.01, 0.2, 40.26], [-0.0, 5.91, 40.26], [-2.07, 4.48, 40.17], [-0.09, 1.63, 38.4], [-1.98, 3.05, 38.26], [1.98, 3.06, 38.25], [0.09, 7.33, 38.2], [-1.88, 4.48, 36.37], [-0.01, 5.95, 36.27], [0.01, 0.18, 36.33], [1.87, 4.51, 36.2], [-0.11, 7.21, 34.33], [2.02, 2.93, 34.44], [1.92, 8.53, 34.47], [0.09, 1.56, 34.27]], "relaxed_positions_A": [[0.0, 1.04, 7.64], [-1.98, 8.12, 8.33], [0.0, 3.89, 8.02], [0.0, 5.46, 8.91], [-1.98, 5.67, 9.3], [0.0, 1.75, 10.32], [0.0, 4.61, 10.87], [0.01, 2.88, 11.78], [-1.98, 5.73, 11.93], [1.98, 2.99, 12.01], [0.0, 1.42, 13.12], [0.0, 4.28, 13.53], [-1.98, 5.86, 14.63], [1.98, 2.87, 14.7], [0.0, 0.01, 14.88], [0.0, 1.74, 15.8], [0.0, 4.56, 16.3], [1.98, 2.88, 17.35], [0.0, 2.69, 17.66], [0.0, 1.18, 18.67], [1.98, 5.35, 18.82], [0.0, 9.61, 19.07], [-1.98, 6.76, 20.91], [0.0, 2.5, 21.16], [1.98, 4.04, 21.31], [1.98, 5.55, 22.32], [0.0, 0.03, 22.63], [-1.98, 7.41, 23.68], [1.98, 4.6, 24.18], [1.98, 2.86, 25.1], [0.0, 5.73, 25.28], [0.0, 3.0, 25.35], [-1.98, 7.14, 26.44], [1.98, 4.28, 26.86], [0.0, 5.84, 27.97], [0.0, 2.88, 28.01], [-1.98, 5.72, 28.22], [-1.98, 7.48, 29.07], [2.0, 4.58, 29.65], [0.01, 8.59, 30.68], [-1.98, 8.33, 30.99], [-2.0, 6.69, 31.7], [0.01, 5.27, 31.99], [1.97, 3.76, 32.47], [0.0, 6.76, 7.64], [1.98, 8.12, 8.33], [0.0, 9.6, 8.02], [0.0, 11.17, 8.91], [1.98, 5.67, 9.3], [0.0, 7.46, 10.32], [0.0, 10.32, 10.87], [0.01, 8.59, 11.78], [1.99, 5.73, 11.93], [-1.98, 2.99, 12.01], [0.0, 7.14, 13.12], [0.0, 9.99, 13.53], [1.98, 5.86, 14.63], [-1.98, 2.87, 14.7], [0.0, 5.72, 14.88], [0.0, 7.45, 15.8], [0.0, 10.27, 16.3], [-1.98, 2.88, 17.35], [0.0, 8.4, 17.66], [0.0, 6.89, 18.67], [-1.98, 5.35, 18.82], [0.0, 3.9, 19.07], [1.98, 6.76, 20.91], [0.0, 8.21, 21.16], [-1.98, 4.04, 21.31], [-1.98, 5.55, 22.32], [0.0, 5.74, 22.63], [1.98, 7.41, 23.68], [-1.98, 4.6, 24.18], [-1.98, 2.86, 25.1], [0.0, 0.02, 25.28], [0.0, 8.71, 25.35], [1.98, 7.14, 26.44], [-1.98, 4.28, 26.86], [-0.0, 0.14, 27.96], [-0.0, 8.59, 28.02], [1.98, 5.71, 28.21], [1.98, 7.48, 29.08], [-2.0, 4.57, 29.66], [-0.01, 2.9, 30.67], [1.99, 8.32, 30.96], [1.99, 6.71, 31.71], [-0.01, 10.96, 31.94], [-1.97, 3.73, 32.55], [2.04, 4.37, 56.34], [0.06, 11.26, 55.75], [-0.08, 5.53, 55.77], [-2.06, 4.32, 56.4], [-0.1, 1.63, 54.27], [-1.97, 3.12, 54.32], [1.99, 3.02, 54.2], [0.12, 7.36, 54.09], [-1.9, 4.47, 52.31], [0.01, 5.9, 52.19], [-0.01, 0.19, 52.2], [1.9, 4.46, 52.11], [-0.09, 7.33, 50.31], [1.98, 3.05, 50.22], [-1.98, 3.05, 50.22], [0.09, 1.62, 50.14], [2.07, 4.48, 48.33], [0.0, 0.2, 48.24], [0.0, 5.91, 48.24], [-2.07, 4.48, 48.15], [-0.09, 1.62, 46.34], [-1.98, 3.05, 46.26], [1.98, 3.05, 46.25], [0.09, 7.34, 46.17], [-1.89, 4.48, 44.36], [0.0, 5.91, 44.27], [0.0, 0.19, 44.27], [1.89, 4.48, 44.18], [-0.09, 7.33, 42.38], [1.98, 3.05, 42.29], [-1.98, 3.05, 42.29], [0.09, 1.62, 42.2], [2.07, 4.48, 40.39], [0.0, 0.2, 40.3], [0.0, 5.91, 40.3], [-2.07, 4.48, 40.22], [-0.09, 1.63, 38.43], [-1.98, 3.06, 38.31], [1.98, 3.06, 38.31], [0.09, 7.34, 38.24], [-1.86, 4.49, 36.39], [-0.0, 5.96, 36.32], [0.01, 0.18, 36.38], [1.88, 4.51, 36.23], [-0.11, 7.19, 34.33], [2.03, 2.89, 34.52], [1.92, 8.51, 34.54], [0.09, 1.54, 34.3]], "largest_force_eV_per_A": 0.013}, "run_times": ["structure search with the learned potential PET-MAD and D3 (136 atoms): 256 s on 16 vCPUs (AMD EPYC).", "r²SCAN+rVV10 potentials and edges of a bulk crystal in our DFT code, 2 runs (8 to 22 atoms): 7 to 8 s each on 16 vCPUs (AMD EPYC).", "HSE06 band edges of a bulk crystal in our DFT code (22 atoms): 18 s on 60 vCPUs (AMD EPYC).", "HSE06 band edges of a bulk crystal in our DFT code (8 atoms): 9 s on 16 vCPUs (AMD EPYC).", "r²SCAN+rVV10 relaxation of a slab in our DFT code, 3 runs (48 to 136 atoms): 55 to 466 s each on 16 vCPUs (AMD EPYC, Intel Xeon).", "r²SCAN+rVV10 single point of a slab in our DFT code, 3 runs (48 to 136 atoms): 25 to 181 s each on 16 vCPUs (AMD EPYC)."]}